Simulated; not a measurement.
{"formula": "RbBa(NH2)3", "space_group": "C2/c", "property": "orbital make-up of the electronic states", "method": {"name": "r²SCAN, with Löwdin's projections of the states", "program": "our DFT code", "known_error": "In our tests on 61 crystals, our DFT code and VASP agreed within 0.05 eV on a centre and 1 point on a share nine times in ten, but another choice of orbitals often changes a share by 10 to 60% of itself, and typically moves a centre by 0.1 eV, or by 0.3 for an early metal's d and 0.7 for a metal's p."}, "notes": ["Our DFT code projects the states on free atoms' orbitals, made orthogonal by Löwdin's method, and our own script averages over energy, so counts and shares are approximate.", "A shell's centre is the mean energy of the middle 80% of its filled states, over all its element's atoms, and its marks are the means around their 10% and 90% points. Its count includes its share of the bonds, so a formally empty shell has one too.", "What a shell has below the lowest energy that is counted, as in the 2s bands of N, O and F, is left out, so its count can be short.", "Energies are from the valence-band top, and states are counted down to −12 eV, or −17 for Rb 4p and Ba 5p. A shell may have gaps between its marks, so its centre is a mean and needn't be a level. Weight in a distant band can pull a mark far out, and the centre too.", "The shares of the highest filled and the lowest empty state are means over any states that are degenerate with them. Those within 0.3 eV can differ, since a flatter band nearby can outweigh that state.", "The empty d shell of Ba is projected on for the shares, and not for the counts.", "The d shell of Ba is wide enough to take in part of the neighbours' states, so its weight in the filled states can be too high.", "These states are calculated without spin–orbit coupling, which would split Ba 5p and Rb 4p.", "The remaining notes are on the crystal's structure and ground state.", "The gap in r²SCAN is typically 20 to 30% too narrow, by our tests."], "caution": "Some of these results are doubtful; see the notes after them.", "values": {"filled_shells": {"Rb 4p": {"electrons_per_atom": 6.0, "centre_eV": -10.53, "lower_mark_eV": -10.6, "upper_mark_eV": -10.4}, "Ba 5p": {"electrons_per_atom": 6.0, "centre_eV": -11.42, "lower_mark_eV": -11.6, "upper_mark_eV": -10.6}, "N 2p": {"electrons_per_atom": 4.6, "centre_eV": -2.53, "lower_mark_eV": -6.1, "upper_mark_eV": -0.2}, "H 1s": {"electrons_per_atom": 0.4, "centre_eV": -5.65, "lower_mark_eV": -6.4, "upper_mark_eV": -3.0}}, "shares_within_0.3_eV_of_the_valence_band_top_percent": {"N 2p": 92, "Ba 5d": 2, "the rest": 6}, "shares_within_0.3_eV_of_the_conduction_band_bottom_percent": {"H 1s": 8, "N 2p": 8, "Ba 5d": 7, "the rest": 77}, "shares_of_the_highest_filled_state_percent": {"N 2p": 95, "the rest": 5}, "shares_of_the_lowest_empty_state_percent": {"H 1s": 7, "Ba 5d": 7, "N 2p": 5, "the rest": 81}}, "structure": {"cell": {"a": 6.7, "b": 12.8, "c": 7.596, "beta": 112.42}, "sites": [["Rb", "4e", 0, 0.2864, 0.25], ["Ba", "4a", 0, 0, 0], ["N", "4e", 0, 0.8393, 0.25], ["N", "8f", 0.2157, 0.4064, 0.6408], ["H", "8f", 0.0828, 0.2113, 0.8574], ["H", "8f", 0.1088, 0.4673, 0.6136], ["H", "8f", 0.1327, 0.349, 0.6776]], "relaxed_in": "r²SCAN", "starting_structure": "a guess, made by putting other elements into another crystal's structure, and relaxing or resizing it with learned potentials"}, "ground_state": {"method": "r²SCAN", "program": "our DFT code", "energy_above_hull_meV_per_atom": 2, "magnetic_order": "none"}, "notes_on_the_results": {"notes": ["The highest energy at which Rb 4p holds most of the states is −10.32 eV, and the next band begins 3.90 eV above that. The highest energy at which Ba 5p holds most of the states is −10.92 eV, and the next band begins 0.25 eV above that.", "The rest of the states lies in shells that aren't named, such as most elements' outer s, or in no orbital, as between the atoms. At the conduction-band bottom it is so large that the named shells are a poor description. Most metals' empty p shells aren't projected on, so their neighbours' counts and shares take in part of that weight."]}, "run_times": {"this_property": ["Our DFT code, r²SCAN single point with density of states, 2 runs (22 atoms, 100 k-points, 800-point k-mesh for the density of states): 33 to 79 s each on 16 vCPUs.", "Of these, the runs added for the analysis of the shells (methods run: r²SCAN) used 8.8 vCPU-minutes.", "Of these, the runs added for the analysis of the band edges (methods run: r²SCAN) used 21 vCPU-minutes.", "A calculation may also rest on runs that weren't added for it."]}}